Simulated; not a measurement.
{"material": "amorphous Si₅₆Al₃₉Ti₅ oxide", "family": "silicate, aluminate and oxynitride glasses", "design": {"Al": 39, "Mg": 0, "Sr": 0, "La": 0, "Y": 0, "Sc": 0, "Ta": 0, "Ti": 5, "nitrogen": 0}, "nominal_atomic_percent": {"Si": 19.96, "Al": 13.9, "Ti": 1.78, "O": 64.35}, "method": "One small cell of this glass, which a learned potential quenched from the melt. r²SCAN in the DFT code relaxed the atoms without spin, in a cell whose volume the potential had set, and HSE06 was run on the result. A gap lies between a cell's highest filled and lowest empty levels at Γ, so tail and defect states count. The formation energy is from the elements' crystals and O₂ and N₂ molecules, with no correction. The quench is many orders of magnitude faster than any real melt's, and the glass has no hydrogen or pores, so a deposited film may be denser or lighter. This composition may crystallise or unmix when it is really melted.", "check_against_measurements": "None of these values has been checked against measurements.", "atoms_in_the_cell": {"Al": 10, "O": 51, "Si": 16, "Ti": 2}, "shows_crystalline_order": false, "formation_energy_ev_per_atom": -2.987, "r2scan_gap_ev": 3.481, "hse06_gap_ev": 4.859, "relaxation": {"converged": true, "steps": 6, "energy_change_ev": -0.107, "largest_force_left_ev_per_angstrom": 0.054}, "structure_from_the_learned_potential": {"cubic_cell_side_angstrom": 10.353, "positions_angstrom": {"Al": [[6.935, 1.109, 3.916], [8.816, 2.191, 10.116], [2.957, 9.706, 4.074], [6.241, 0.618, 8.916], [9.589, 5.529, 9.373], [7.116, 7.522, 0.145], [1.112, 7.018, 2.864], [5.978, 8.408, 3.033], [0.95, 1.75, 9.088], [3.145, 8.354, 1.852]], "O": [[1.73, 4.959, 6.449], [4.181, 6.159, 7.647], [9.819, 3.687, 5.995], [0.637, 9.039, 9.894], [9.118, 6.322, 7.934], [9.634, 1.006, 8.968], [1.634, 5.849, 3.993], [0.941, 5.743, 9.729], [5.077, 8.383, 6.816], [0.756, 2.811, 2.924], [7.486, 5.422, 2.477], [0.161, 7.014, 5.765], [7.41, 3.399, 6.934], [6.343, 7.131, 4.164], [8.638, 3.952, 9.321], [4.298, 8.933, 3.109], [5.738, 2.082, 3.144], [5.112, 0.833, 7.634], [8.28, 1.239, 1.125], [5.432, 4.608, 4.01], [2.759, 7.38, 5.86], [2.783, 8.419, 8.28], [7.377, 9.774, 8.161], [6.14, 7.784, 1.481], [2.166, 0.576, 9.049], [9.726, 4.476, 1.481], [3.618, 10.285, 5.58], [8.006, 7.91, 6.103], [1.095, 2.971, 7.938], [1.661, 2.481, 5.388], [6.016, 0.135, 0.214], [9.785, 6.925, 2.513], [7.828, 4.96, 4.96], [9.882, 8.819, 7.557], [7.147, 2.118, 9.187], [6.241, 0.159, 5.358], [2.277, 6.791, 1.453], [2.044, 4.208, 1.101], [5.898, 4.436, 8.862], [3.32, 3.207, 3.483], [8.519, 6.361, 0.27], [6.076, 6.969, 9.246], [7.046, 9.982, 2.776], [0.266, 2.472, 0.262], [3.783, 5.572, 10.07], [1.889, 8.552, 3.18], [4.802, 2.412, 5.518], [3.154, 9.188, 0.398], [2.284, 0.78, 3.413], [8.069, 2.214, 4.645], [8.157, 9.063, 0.279]], "Si": [[7.21, 3.604, 8.495], [4.813, 0.872, 6.064], [8.293, 3.521, 5.562], [2.268, 5.6, 0.289], [4.998, 5.804, 8.995], [3.672, 7.629, 7.181], [0.666, 3.488, 1.488], [2.218, 9.392, 9.478], [6.733, 5.582, 3.932], [4.836, 3.098, 4.004], [1.001, 3.502, 6.445], [9.399, 7.434, 6.828], [1.591, 6.267, 5.529], [8.88, 5.822, 1.811], [2.021, 2.289, 3.823], [7.321, 10.295, 1.128]], "Ti": [[9.417, 9.539, 9.122], [6.709, 9.043, 6.609]]}}, "structure_relaxed_by_dft": {"cubic_cell_side_angstrom": 10.353, "positions_angstrom": {"Al": [[6.922, 1.108, 3.921], [8.83, 2.163, 10.089], [2.97, 9.739, 4.059], [6.176, 0.61, 8.938], [9.589, 5.507, 9.373], [7.095, 7.496, 0.155], [1.101, 7.062, 2.84], [5.982, 8.403, 3.028], [0.99, 1.746, 9.077], [3.176, 8.362, 1.843]], "O": [[1.698, 4.975, 6.445], [4.181, 6.141, 7.633], [9.807, 3.694, 6.002], [0.712, 9.063, 9.91], [9.094, 6.305, 7.939], [9.684, 0.97, 8.967], [1.599, 5.894, 3.983], [0.94, 5.745, 9.715], [5.08, 8.37, 6.811], [0.772, 2.823, 2.92], [7.489, 5.422, 2.484], [0.136, 7.042, 5.772], [7.392, 3.385, 6.932], [6.346, 7.126, 4.153], [8.644, 3.917, 9.303], [4.314, 8.957, 3.104], [5.698, 2.043, 3.153], [5.063, 0.829, 7.647], [8.311, 1.206, 1.105], [5.453, 4.595, 4.012], [2.74, 7.374, 5.87], [2.82, 8.415, 8.28], [7.319, 9.773, 8.177], [6.101, 7.75, 1.481], [2.236, 0.595, 9.035], [9.736, 4.476, 1.482], [3.594, 10.301, 5.579], [7.987, 7.93, 6.142], [1.096, 2.987, 7.941], [1.667, 2.49, 5.391], [6.005, 0.122, 0.237], [9.776, 6.938, 2.49], [7.839, 4.971, 4.969], [9.862, 8.801, 7.615], [7.147, 2.091, 9.189], [6.23, 0.165, 5.367], [2.274, 6.812, 1.43], [2.052, 4.212, 1.093], [5.889, 4.418, 8.865], [3.318, 3.246, 3.496], [8.505, 6.331, 0.268], [6.062, 6.958, 9.251], [7.054, 9.978, 2.767], [0.278, 2.48, 0.246], [3.779, 5.585, 10.057], [1.899, 8.59, 3.14], [4.787, 2.413, 5.523], [3.239, 9.188, 0.378], [2.305, 0.815, 3.401], [8.038, 2.225, 4.644], [8.149, 9.034, 0.277]], "Si": [[7.199, 3.572, 8.492], [4.785, 0.887, 6.071], [8.278, 3.523, 5.566], [2.266, 5.603, 0.282], [4.997, 5.791, 8.981], [3.682, 7.612, 7.168], [0.672, 3.488, 1.485], [2.294, 9.406, 9.47], [6.742, 5.577, 3.94], [4.832, 3.096, 4.008], [0.993, 3.511, 6.443], [9.375, 7.437, 6.85], [1.562, 6.282, 5.522], [8.882, 5.816, 1.813], [2.032, 2.313, 3.823], [7.326, 10.286, 1.124]], "Ti": [[9.477, 9.506, 9.195], [6.701, 9.07, 6.631]]}}, "run_times": ["a learned potential's quench at 7 K/ps in LAMMPS, 4 melts to a run, 4 runs (401 atoms): 3,787 to 5,021 s each on 4 vCPUs (AMD EPYC).", "a learned potential's quench of 6 small cells in LAMMPS (81 atoms): 266 s on 4 vCPUs (AMD EPYC).", "r²SCAN relaxation, 6 runs (79 to 81 atoms): 35 to 63 s each on 16 vCPUs (Intel Xeon).", "r²SCAN single point, 6 runs (79 to 81 atoms): 6 to 15 s each on 16 vCPUs (Intel Xeon).", "HSE06 single point, 6 runs (79 to 81 atoms): 21 to 41 s each on 16 vCPUs (Intel Xeon)."]}